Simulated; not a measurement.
{"formula": "LiRa4Sb3O12", "space_group": "Im-3m", "property": "band gap", "method": {"name": "HSE06, without phonons or spin–orbit coupling, but for the values that name the coupling", "program": "dft", "known_error": "In our tests on 31 oxides and halides of Zn, Cd, Ga, In, Ge, Sn or Sb, HSE06's gap was nearly always narrower than the measured one, by 0.55 eV on average."}, "notes": ["Whether the gap is direct is left open, since the calculated cell is nearly 4 copies of a smaller one, whose bands it folds together.", "The change that spin–orbit coupling makes to the gap is from HSE06 made self-consistent with it.", "The remaining notes are on the crystal's structure and ground state.", "Nearly all the compounds of Ra from which the hull is built are copies of like elements' compounds, so a missing competing phase is likelier than usual."], "structure": {"cell": {"a": 8.372}, "sites": [["Li", "2a", 0, 0, 0], ["Ra", "8c", 0.25, 0.25, 0.25], ["Sb", "6b", 0, 0.5, 0.5], ["O", "12d", 0.25, 0, 0.5], ["O", "12e", 0.2724, 0, 0]], "relaxed_in": "r²SCAN", "starting_structure": "a guess, made by putting other elements into another crystal's structure, with its cell estimated from like compounds, by learned potentials and a fit to DFT's volumes"}, "values": {"band_gap_eV": 3.25, "gap_type": null, "least_direct_gap_eV": null, "band_gap_with_spin_orbit_eV": 3.24}, "ground_state": {"method": "r²SCAN", "program": "dft", "energy_above_hull_meV_per_atom": 0, "band_gap_eV": 2.23, "band_gap_with_spin_orbit_eV": 2.23, "magnetic_order": "none"}, "run_times": {"this_property": ["HSE06 single point (20 atoms, 32 k-points): 42 s on 16 vCPUs (Intel Xeon).", "HSE06 single point with band energies (20 atoms, 3×3×3 k-mesh, bands at 1 k-point): 23 s on 32 vCPUs (Intel Xeon).", "HSE06+SOC single point with band energies (20 atoms, 3×3×3 k-mesh, bands at 1 k-point): 14 min on 16 vCPUs (Intel Xeon).", "Together these used 4.3 vCPU-hours."]}}